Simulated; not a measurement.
{"material": "amorphous Si₉₂Ti₈ oxynitride with 33% N", "family": "silicate, aluminate and oxynitride glasses", "design": {"Al": 0, "Mg": 0, "Sr": 0, "La": 0, "Y": 0, "Sc": 0, "Ta": 0, "Ti": 8, "nitrogen": 33}, "nominal_atomic_percent": {"Si": 33.86, "Ti": 2.94, "O": 42.34, "N": 20.85}, "method": "One small cell of this glass, which a learned potential quenched from the melt. r²SCAN in the DFT code relaxed the atoms without spin, in a cell whose volume the potential had set, and HSE06 was run on the result. A gap lies between a cell's highest filled and lowest empty levels at Γ, so tail and defect states count. The formation energy is from the elements' crystals and O₂ and N₂ molecules, with no correction. The quench is many orders of magnitude faster than any real melt's, and the glass has no hydrogen or pores, so a deposited film may be denser or lighter. This composition may crystallise, unmix or lose nitrogen when it is really melted.", "check_against_measurements": "None of these values has been checked against measurements.", "atoms_in_the_cell": {"N": 16, "O": 34, "Si": 26, "Ti": 3}, "shows_crystalline_order": false, "formation_energy_ev_per_atom": -2.181, "r2scan_gap_ev": 2.126, "hse06_gap_ev": 3.175, "relaxation": {"converged": true, "steps": 8, "energy_change_ev": -0.167, "largest_force_left_ev_per_angstrom": 0.057}, "structure_from_the_learned_potential": {"cubic_cell_side_angstrom": 10.075, "positions_angstrom": {"N": [[9.273, 0.835, 4.588], [6.117, 4.016, 7.866], [3.84, 2.732, 9.2], [0.495, 0.34, 7.5], [7.842, 7.973, 3.351], [4.844, 8.524, 6.952], [3.878, 6.365, 2.88], [7.837, 8.099, 0.54], [9.353, 5.893, 1.91], [4.165, 3.826, 2.033], [1.573, 9.753, 9.86], [7.7, 2.91, 5.609], [9.182, 2.881, 7.989], [6.145, 2.652, 0.656], [6.508, 9.453, 9.048], [7.604, 2.469, 3.149]], "O": [[3.731, 3.248, 6.688], [7.493, 8.692, 6.173], [5.488, 1.349, 7.341], [1.33, 4.592, 7.036], [3.472, 1.347, 1.033], [10.066, 8.541, 1.801], [5.099, 8.189, 1.193], [6.175, 6.693, 5.234], [2.911, 4.312, 4.555], [6.558, 6.68, 7.92], [5.285, 5.543, 0.193], [1.308, 2.088, 9.29], [2.466, 7.963, 1.496], [2.122, 9.843, 4.996], [1.67, 0.21, 2.47], [2.079, 8.015, 7.68], [9.02, 3.258, 0.893], [6.343, 0.643, 4.622], [6.795, 0.186, 1.648], [9.959, 3.686, 3.825], [8.49, 5.697, 4.409], [6.38, 5.688, 2.703], [8.85, 0.647, 9.587], [4.063, 6.119, 7.942], [3.102, 6.773, 5.568], [3.305, 1.755, 3.735], [5.255, 3.21, 4.463], [9.571, 8.358, 8.623], [8.672, 5.053, 7.135], [1.399, 2.42, 5.658], [3.959, 9.193, 3.307], [0.075, 5.106, 9.38], [1.152, 6.023, 3.9], [3.726, 0.12, 8.694]], "Si": [[4.479, 2.653, 0.711], [8.857, 2.542, 4.305], [2.307, 3.635, 6.13], [9.79, 5.305, 3.539], [6.382, 9.03, 0.682], [5.178, 9.923, 8.0], [9.981, 1.514, 8.647], [5.0, 5.347, 1.857], [2.755, 1.187, 9.593], [6.549, 2.27, 4.487], [5.511, 5.581, 8.582], [2.77, 6.018, 4.179], [7.74, 3.657, 7.144], [8.279, 9.125, 9.287], [2.812, 0.23, 3.604], [3.917, 3.213, 3.594], [3.482, 7.405, 7.055], [8.746, 7.64, 1.892], [9.985, 4.416, 7.876], [1.389, 9.163, 1.335], [3.882, 7.968, 2.243], [6.307, 7.63, 6.59], [1.015, 9.035, 8.412], [4.83, 2.798, 7.836], [9.424, 4.748, 0.679], [7.144, 6.493, 3.931]], "Ti": [[7.559, 1.921, 1.311], [0.754, 0.734, 5.687], [7.781, 9.583, 4.573]]}}, "structure_relaxed_by_dft": {"cubic_cell_side_angstrom": 10.075, "positions_angstrom": {"N": [[9.24, 0.835, 4.627], [6.11, 4.018, 7.883], [3.858, 2.715, 9.225], [0.492, 0.33, 7.475], [7.856, 7.964, 3.334], [4.851, 8.522, 6.951], [3.875, 6.373, 2.876], [7.838, 8.067, 0.519], [9.37, 5.882, 1.911], [4.194, 3.813, 2.038], [1.555, 9.777, 9.838], [7.697, 2.95, 5.603], [9.184, 2.886, 7.993], [6.166, 2.606, 0.642], [6.503, 9.449, 9.062], [7.578, 2.462, 3.148]], "O": [[3.711, 3.23, 6.709], [7.515, 8.696, 6.188], [5.5, 1.357, 7.364], [1.319, 4.605, 7.045], [3.504, 1.307, 1.04], [10.066, 8.539, 1.77], [5.119, 8.162, 1.218], [6.191, 6.704, 5.229], [2.904, 4.316, 4.57], [6.558, 6.68, 7.925], [5.293, 5.54, 0.193], [1.329, 2.098, 9.253], [2.477, 7.999, 1.47], [2.106, 9.864, 4.996], [1.623, 0.214, 2.47], [2.088, 8.022, 7.663], [9.061, 3.263, 0.876], [6.343, 0.65, 4.659], [6.818, 0.164, 1.66], [9.963, 3.675, 3.799], [8.482, 5.668, 4.407], [6.384, 5.673, 2.7], [8.85, 0.634, 9.557], [4.058, 6.113, 7.935], [3.094, 6.784, 5.554], [3.259, 1.775, 3.727], [5.226, 3.193, 4.5], [9.578, 8.345, 8.61], [8.662, 5.063, 7.147], [1.371, 2.446, 5.688], [3.93, 9.208, 3.302], [0.064, 5.156, 9.368], [1.146, 6.022, 3.892], [3.736, 0.115, 8.713]], "Si": [[4.497, 2.618, 0.72], [8.842, 2.544, 4.28], [2.298, 3.645, 6.163], [9.785, 5.289, 3.538], [6.4, 9.013, 0.705], [5.175, 9.927, 8.012], [9.986, 1.507, 8.643], [5.0, 5.353, 1.855], [2.761, 1.184, 9.594], [6.545, 2.282, 4.494], [5.508, 5.579, 8.573], [2.766, 6.012, 4.172], [7.739, 3.662, 7.153], [8.279, 9.114, 9.277], [2.779, 0.24, 3.586], [3.904, 3.217, 3.602], [3.488, 7.414, 7.056], [8.755, 7.64, 1.881], [9.973, 4.422, 7.883], [1.383, 9.183, 1.31], [3.878, 7.985, 2.238], [6.322, 7.635, 6.593], [1.013, 9.034, 8.4], [4.83, 2.795, 7.858], [9.467, 4.744, 0.686], [7.153, 6.501, 3.922]], "Ti": [[7.577, 1.897, 1.287], [0.755, 0.747, 5.703], [7.778, 9.612, 4.58]]}}, "run_times": ["a learned potential's quench at 7 K/ps in LAMMPS, 4 melts to a run, 4 runs (402 atoms): 4,120 to 4,490 s each on 4 vCPUs (AMD EPYC).", "a learned potential's quench of 6 small cells in LAMMPS (79 atoms): 204 s on 4 vCPUs (AMD EPYC).", "r²SCAN relaxation, 6 runs (76 to 84 atoms): 25 to 81 s each on 16 vCPUs (Intel Xeon).", "r²SCAN single point, 6 runs (76 to 84 atoms): 7 to 16 s each on 16 vCPUs (Intel Xeon).", "HSE06 single point, 6 runs (76 to 84 atoms): 16 to 55 s each on 16 vCPUs (Intel Xeon)."]}